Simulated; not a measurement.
{"material": "I-4 ZnAl₂Te₄(100) on C2/m Ga₂O₃(100)", "family": "junctions of semiconductors and insulators", "design": {"substrate": "Ga2O3", "film": "ZnAl2Te4", "fit": 1}, "method": "One abrupt interface between two stoichiometric slabs in vacuum, at 0 K, with the film strained to the substrate. Indices are on the axes of each space group's standard setting. Each crystal was relaxed beforehand in r²SCAN+rVV10 in VASP. The learned potential PET-MAD ranked its faces and endings, and with D3 chose the arrangement, and but for magnetic metals and some other magnets set the film's thinning and inner displacements and each slab's far face, which DFT holds as they are. r²SCAN+rVV10 in our DFT code (PAW, 480 eV, dipole correction) relaxed up to 6 Å on each side of the interface, and the same atoms of each slab alone, for up to three pairs of endings. The values are those of the pair with the highest work of separation less the cost of its two cuts, which is the potential's less what the bare slabs gain in DFT. Band edges are those of the unstrained bulk crystals in HSE06, plus any spin–orbit shift from r²SCAN in VASP, lined up by the atoms' potentials in each slab's middle, and followed to the interface along any field there.", "check_against_measurements": {"summary": "The valence offsets were compared with published measurements on 103 pairs, whatever face was measured, and the conduction offsets on 40, many of them derived from measured gaps. They were 0.91 and 0.93 eV off (root mean square). Half of the valence offsets were within 0.38 eV, but 19 missed by over 1 eV, and the worst by 3.9 eV. Sorted afterwards, those with a face that is said to be made neutral by a partly filled plane, or with a warning of a field, did no better than predicting no change, and those with a gap of over 6 eV were about 1.2 eV off. The work and the dipole are unchecked. About a fifth of the library was added after this comparison: most of its magnets, ordered alloys and semimetals, every crystal of over 24 atoms, and those with Pr, Nd or a noble gas.", "properties": {"valence offset": {"bar": "missed, with a mean error in a change of 0.92 eV, against a bar of 0.35 and 1.76 for predicting no change", "least_change_taken_as_resolved": "0.95 eV"}, "conduction offset": {"bar": "missed, with a mean error in a change of 0.70 eV, against a bar of 0.35 and 1.42 for predicting no change", "least_change_taken_as_resolved": "0.95 eV"}}}, "known_limit": "Our DFT code often warns that a k-mesh, which is shifted off Γ, lacks the crystal's symmetry. For 107 bulk crystals with that warning, the HSE06 gaps were within 0.1 eV of VASP's. Its effect on the slabs is untested.", "warnings": ["Nothing tests how far the two crystals would react in time, or whether this interface could be grown. Other faces, endings or oxygen contents can give very different values."], "caution": "Some of these results are doubtful; see the notes after them.", "substrate": {"formula": "Ga2O3", "space_group": "C2/m", "lattice_lengths_A": [12.235, 3.04, 5.807], "face": "(100)", "cells_in_the_ending": 1, "outer_planes_before_relaxing": "GaO₂, Ga at 1.0 Å, O₂ at 2.1 Å", "on_the_relaxed_bare_face": "each element's outermost atom lies at a depth of 0.0 Å for O and 0.3 Å for Ga", "hse06_gap_eV": 4.17, "r2scan_rvv10_gap_without_spin_orbit_coupling_eV": 2.97, "spin_orbit_coupling_included": true, "bare_ionisation_energy_eV": 8.13, "bare_electron_affinity_eV": 3.96}, "film": {"formula": "ZnAl2Te4", "space_group": "I-4", "lattice_lengths_A": [6.006, 6.006, 11.836], "face": "(100)", "cells_in_the_ending": 1, "outer_planes_before_relaxing": "Te₂, ZnAl₂ at 1.6 Å (the cut goes through a plane of Te₄, and leaves it partly filled, with Te₂)", "on_the_relaxed_bare_face": "each element's outermost atom lies at a depth of 0.0 Å for Te, 1.5 Å for Al and 2.0 Å for Zn", "note": "The lattice lengths are the unstrained crystal's, and the bare levels the strained film's.", "hse06_gap_eV": 2.2, "r2scan_rvv10_gap_without_spin_orbit_coupling_eV": 2.06, "spin_orbit_coupling_included": true, "bare_ionisation_energy_eV": 6.1, "bare_electron_affinity_eV": 3.91}, "fit": "1 cell of ZnAl₂Te₄(100) on 4 of Ga₂O₃(100), with [010] along [010], in 70.6 Å² and 202 atoms; the film is strained by +1.2% and −1.9% in the plane and +0.6% along its normal", "values": {"valence_offset_eV": 1.71, "conduction_offset_eV": -0.27, "work_of_separation_J_per_m2": 0.19, "shortest_distance_across_A": 3.16, "interface_dipole_eV": -0.32, "alignment": "straddling (type I), with the lower conduction edge in ZnAl₂Te₄ and the higher valence edge in ZnAl₂Te₄"}, "standard_errors": {}, "definitions": {"valence_offset_eV": "The film's valence edge less the substrate's.", "conduction_offset_eV": "The film's conduction edge less the substrate's.", "work_of_separation_J_per_m2": "The energy to part the interface into two relaxed slabs, with the film still strained.", "shortest_distance_across_A": "The shortest distance between an atom of the substrate and one of the film.", "interface_dipole_eV": "How far joining raises the film's levels against the substrate's, from where a common vacuum level puts them."}, "search": ["the learned potential PET-MAD, with D3's dispersion, relaxed 32 placings, and has a work of separation of 0.16 J/m² for this one", "Ga₂O₃ ends, before relaxing and in one cell of its face, in GaO₂, Ga at 1.0 Å, O₂ at 2.1 Å", "ZnAl₂Te₄ ends, before relaxing and in one cell of its face, in Te₂, ZnAl₂ at 1.6 Å (the cut goes through a plane of Te₄, and leaves it partly filled, with Te₂)"], "other_endings": [], "bonding": "shortest distance across 3.16 Å (Te–Ga, the film's atom first); contacts within 1.17 times their covalent radii and 0.7 Å of both atoms' shortest: none", "structure": {"cell_A": [[6.079, 0.0, 0.0], [0.0, 11.614, 0.0], [0.0, 0.0, 57.6]], "symbols": "O O Ga Ga O O Ga Ga O O O O Ga Ga O O Ga Ga O O O O Ga Ga O O Ga Ga O O O O Ga Ga O O Ga Ga O O O O Ga Ga O O Ga Ga O O O O Ga Ga O O Ga Ga O O O O Ga Ga O O Ga Ga O O O O Ga Ga O O Ga Ga O O O O Ga Ga O O Ga Ga O O O O Ga Ga O O Ga Ga O O O O Ga Ga O O Ga Ga O O O O Ga Ga O O Ga Ga O O O O Ga Ga O O Ga Ga O O O O Ga Ga O O Ga Ga O O O O Ga Ga O O Ga Ga O O O O Ga Ga O O Ga Ga O O Te Te Zn Al Al Te Te Te Te Zn Al Al Te Te Te Te Zn Al Al Te Te Te Te Zn Al Al Te Te Te Te Zn Al Al Te Te Te Te Zn Al Al Te Te", "substrate_atoms": 160, "positions_from_the_learned_potential_A": [[1.52, 1.22, 7.13], [1.52, 4.52, 7.15], [6.08, 5.78, 7.41], [1.52, 2.87, 8.01], [6.08, 2.85, 9.07], [6.08, 11.61, 9.3], [1.52, 5.77, 10.31], [3.04, 2.96, 11.02], [1.52, 4.15, 11.15], [1.52, 1.57, 11.22], [0.0, 2.75, 13.04], [3.04, 0.14, 13.13], [1.52, 1.35, 13.21], [0.0, 4.34, 14.02], [1.52, 4.3, 15.05], [1.52, 1.48, 15.14], [0.0, 1.44, 16.18], [1.52, 4.43, 16.98], [0.0, 5.64, 17.06], [0.0, 3.03, 17.15], [1.52, 4.21, 18.98], [1.52, 1.6, 19.07], [0.0, 2.81, 19.15], [1.52, 5.8, 19.96], [0.0, 5.76, 21.0], [0.0, 2.94, 21.08], [1.52, 2.9, 22.12], [3.04, 0.08, 22.93], [1.52, 1.29, 23.01], [1.52, 4.49, 23.09], [0.0, 5.67, 24.92], [3.04, 3.09, 24.98], [1.52, 4.28, 25.11], [0.0, 1.47, 25.82], [1.52, 1.45, 26.84], [1.52, 4.38, 27.06], [0.0, 4.37, 28.11], [1.52, 1.46, 28.73], [0.0, 2.72, 28.99], [0.0, 0.21, 29.01], [1.52, 7.03, 7.13], [1.52, 10.33, 7.15], [6.08, 11.58, 7.41], [1.52, 8.67, 8.01], [6.08, 8.66, 9.07], [6.08, 5.8, 9.3], [1.52, 11.58, 10.31], [3.04, 8.76, 11.02], [1.52, 9.96, 11.15], [1.52, 7.38, 11.22], [0.0, 8.56, 13.04], [3.04, 5.95, 13.13], [1.52, 7.16, 13.21], [0.0, 10.15, 14.02], [1.52, 10.11, 15.05], [1.52, 7.29, 15.14], [0.0, 7.25, 16.18], [1.52, 10.24, 16.98], [0.0, 11.45, 17.06], [0.0, 8.84, 17.15], [1.52, 10.01, 18.98], [1.52, 7.41, 19.07], [0.0, 8.62, 19.15], [1.52, 11.61, 19.96], [0.0, 11.56, 21.0], [0.0, 8.75, 21.08], [1.52, 8.71, 22.12], [3.04, 5.89, 22.93], [1.52, 7.1, 23.01], [1.52, 10.3, 23.09], [6.08, 11.47, 24.92], [3.04, 8.89, 24.99], [1.52, 10.09, 25.11], [0.01, 7.28, 25.83], [1.52, 7.24, 26.86], [1.52, 10.2, 27.07], [6.08, 10.18, 28.11], [1.52, 7.27, 28.77], [6.07, 8.53, 28.97], [6.07, 6.01, 29.02], [4.56, 1.22, 7.13], [4.56, 4.52, 7.15], [3.04, 5.78, 7.41], [4.56, 2.87, 8.01], [3.04, 2.85, 9.07], [3.04, 11.61, 9.3], [4.56, 5.77, 10.31], [6.08, 2.96, 11.02], [4.56, 4.15, 11.15], [4.56, 1.57, 11.22], [3.04, 2.75, 13.04], [6.08, 0.14, 13.13], [4.56, 1.35, 13.21], [3.04, 4.34, 14.02], [4.56, 4.3, 15.05], [4.56, 1.48, 15.14], [3.04, 1.44, 16.18], [4.56, 4.43, 16.98], [3.04, 5.64, 17.06], [3.04, 3.03, 17.15], [4.56, 4.21, 18.98], [4.56, 1.6, 19.07], [3.04, 2.81, 19.15], [4.56, 5.8, 19.96], [3.04, 5.76, 21.0], [3.04, 2.94, 21.08], [4.56, 2.9, 22.12], [6.08, 0.08, 22.93], [4.56, 1.29, 23.01], [4.56, 4.49, 23.09], [3.04, 5.67, 24.92], [0.0, 3.09, 24.98], [4.56, 4.28, 25.11], [3.04, 1.47, 25.82], [4.56, 1.44, 26.84], [4.56, 4.38, 27.06], [3.04, 4.37, 28.11], [4.56, 1.46, 28.73], [3.04, 2.73, 29.0], [3.04, 0.22, 29.01], [4.56, 7.03, 7.13], [4.56, 10.33, 7.15], [3.04, 11.58, 7.41], [4.56, 8.67, 8.01], [3.04, 8.66, 9.07], [3.04, 5.8, 9.3], [4.56, 11.58, 10.31], [6.08, 8.76, 11.02], [4.56, 9.96, 11.15], [4.56, 7.38, 11.22], [3.04, 8.56, 13.04], [6.08, 5.95, 13.13], [4.56, 7.16, 13.21], [3.04, 10.15, 14.02], [4.56, 10.11, 15.05], [4.56, 7.29, 15.14], [3.04, 7.25, 16.18], [4.56, 10.24, 16.98], [3.04, 11.45, 17.06], [3.04, 8.84, 17.15], [4.56, 10.01, 18.98], [4.56, 7.41, 19.07], [3.04, 8.62, 19.15], [4.56, 11.61, 19.96], [3.04, 11.56, 21.0], [3.04, 8.75, 21.08], [4.56, 8.71, 22.12], [6.08, 5.89, 22.93], [4.56, 7.1, 23.01], [4.56, 10.3, 23.09], [3.04, 11.47, 24.92], [0.0, 8.89, 24.99], [4.56, 10.09, 25.11], [3.03, 7.28, 25.83], [4.56, 7.24, 26.84], [4.56, 10.2, 27.06], [3.04, 10.18, 28.12], [4.56, 7.28, 28.72], [3.04, 8.53, 29.0], [3.05, 6.01, 29.0], [1.48, 1.52, 50.47], [4.43, 10.1, 50.39], [0.33, 2.41, 48.43], [5.59, 9.19, 48.36], [2.92, 0.07, 48.98], [4.4, 7.13, 47.34], [1.53, 4.46, 47.31], [1.46, 10.31, 47.16], [4.44, 1.31, 47.15], [2.95, 8.69, 45.7], [2.96, 2.92, 45.71], [6.0, 5.8, 45.7], [1.38, 1.37, 44.29], [4.56, 10.25, 44.27], [4.39, 4.44, 44.14], [1.49, 7.17, 44.12], [6.0, 2.9, 42.69], [6.0, 8.71, 42.69], [2.95, 0.0, 42.69], [4.41, 7.17, 41.27], [1.52, 4.45, 41.25], [1.35, 10.25, 41.11], [4.53, 1.36, 41.1], [2.96, 8.71, 39.67], [2.96, 2.91, 39.67], [5.99, 5.81, 39.67], [1.38, 1.37, 38.24], [4.56, 10.25, 38.22], [4.39, 4.44, 38.09], [1.49, 7.17, 38.07], [6.0, 2.87, 36.65], [6.0, 8.73, 36.64], [2.95, 11.61, 36.66], [4.51, 7.1, 35.24], [1.4, 4.48, 35.2], [1.36, 10.27, 35.05], [4.54, 1.32, 35.02], [2.6, 8.22, 33.94], [3.35, 3.38, 33.97], [5.99, 5.83, 33.38], [4.43, 4.34, 31.94], [1.31, 7.4, 31.97]], "relaxed_positions_A": [[1.52, 1.22, 7.13], [1.52, 4.52, 7.15], [6.08, 5.78, 7.41], [1.52, 2.87, 8.01], [6.08, 2.85, 9.07], [6.08, 11.61, 9.3], [1.52, 5.77, 10.31], [3.04, 2.96, 11.02], [1.52, 4.15, 11.15], [1.52, 1.57, 11.22], [0.0, 2.75, 13.04], [3.04, 0.14, 13.13], [1.52, 1.35, 13.21], [0.0, 4.34, 14.02], [1.52, 4.3, 15.05], [1.52, 1.48, 15.14], [0.0, 1.44, 16.18], [1.52, 4.43, 16.98], [0.0, 5.64, 17.06], [0.0, 3.03, 17.15], [1.52, 4.21, 18.98], [1.52, 1.6, 19.07], [0.0, 2.81, 19.15], [1.52, 5.8, 19.96], [0.0, 5.76, 21.0], [0.0, 2.94, 21.08], [1.52, 2.9, 22.12], [3.04, 0.08, 22.93], [1.52, 1.29, 23.01], [1.52, 4.49, 23.09], [0.0, 5.67, 24.92], [3.04, 3.09, 24.98], [1.52, 4.28, 25.1], [0.0, 1.47, 25.82], [1.52, 1.44, 26.84], [1.52, 4.37, 27.05], [-0.0, 4.37, 28.11], [1.52, 1.45, 28.72], [0.0, 2.71, 28.97], [0.0, 0.2, 29.0], [1.52, 7.03, 7.13], [1.52, 10.33, 7.15], [6.08, 11.58, 7.41], [1.52, 8.67, 8.01], [6.08, 8.66, 9.07], [6.08, 5.8, 9.3], [1.52, 11.58, 10.31], [3.04, 8.76, 11.02], [1.52, 9.96, 11.15], [1.52, 7.38, 11.22], [0.0, 8.56, 13.04], [3.04, 5.95, 13.13], [1.52, 7.16, 13.21], [0.0, 10.15, 14.02], [1.52, 10.11, 15.05], [1.52, 7.29, 15.14], [0.0, 7.25, 16.18], [1.52, 10.24, 16.98], [0.0, 11.45, 17.06], [0.0, 8.84, 17.15], [1.52, 10.01, 18.98], [1.52, 7.41, 19.07], [0.0, 8.62, 19.15], [1.52, 11.61, 19.96], [0.0, 11.56, 21.0], [0.0, 8.75, 21.08], [1.52, 8.71, 22.12], [3.04, 5.89, 22.93], [1.52, 7.1, 23.01], [1.52, 10.3, 23.09], [6.08, 11.47, 24.91], [3.04, 8.89, 24.99], [1.52, 10.09, 25.11], [0.01, 7.28, 25.84], [1.52, 7.24, 26.87], [1.52, 10.2, 27.06], [6.08, 10.18, 28.11], [1.52, 7.26, 28.79], [6.06, 8.52, 28.95], [6.06, 6.0, 29.01], [4.56, 1.22, 7.13], [4.56, 4.52, 7.15], [3.04, 5.78, 7.41], [4.56, 2.87, 8.01], [3.04, 2.85, 9.07], [3.04, 11.61, 9.3], [4.56, 5.77, 10.31], [6.08, 2.96, 11.02], [4.56, 4.15, 11.15], [4.56, 1.57, 11.22], [3.04, 2.75, 13.04], [6.08, 0.14, 13.13], [4.56, 1.35, 13.21], [3.04, 4.34, 14.02], [4.56, 4.3, 15.05], [4.56, 1.48, 15.14], [3.04, 1.44, 16.18], [4.56, 4.43, 16.98], [3.04, 5.64, 17.06], [3.04, 3.03, 17.15], [4.56, 4.21, 18.98], [4.56, 1.6, 19.07], [3.04, 2.81, 19.15], [4.56, 5.8, 19.96], [3.04, 5.76, 21.0], [3.04, 2.94, 21.08], [4.56, 2.9, 22.12], [6.08, 0.08, 22.93], [4.56, 1.29, 23.01], [4.56, 4.49, 23.09], [3.04, 5.66, 24.92], [0.0, 3.08, 24.98], [4.56, 4.28, 25.1], [3.04, 1.47, 25.82], [4.56, 1.44, 26.84], [4.56, 4.37, 27.05], [3.04, 4.37, 28.11], [4.56, 1.45, 28.73], [3.04, 2.71, 28.98], [3.04, 0.21, 29.01], [4.56, 7.03, 7.13], [4.56, 10.33, 7.15], [3.04, 11.58, 7.41], [4.56, 8.67, 8.01], [3.04, 8.66, 9.07], [3.04, 5.8, 9.3], [4.56, 11.58, 10.31], [6.08, 8.76, 11.02], [4.56, 9.96, 11.15], [4.56, 7.38, 11.22], [3.04, 8.56, 13.04], [6.08, 5.95, 13.13], [4.56, 7.16, 13.21], [3.04, 10.15, 14.02], [4.56, 10.11, 15.05], [4.56, 7.29, 15.14], [3.04, 7.25, 16.18], [4.56, 10.24, 16.98], [3.04, 11.45, 17.06], [3.04, 8.84, 17.15], [4.56, 10.01, 18.98], [4.56, 7.41, 19.07], [3.04, 8.62, 19.15], [4.56, 11.61, 19.96], [3.04, 11.56, 21.0], [3.04, 8.75, 21.08], [4.56, 8.71, 22.12], [6.08, 5.89, 22.93], [4.56, 7.1, 23.01], [4.56, 10.3, 23.09], [3.04, 11.47, 24.91], [0.0, 8.89, 25.0], [4.56, 10.08, 25.11], [3.03, 7.27, 25.84], [4.56, 7.24, 26.84], [4.56, 10.2, 27.05], [3.04, 10.18, 28.11], [4.56, 7.26, 28.73], [3.05, 8.53, 28.98], [3.05, 6.01, 28.98], [1.48, 1.53, 50.44], [4.44, 10.11, 50.36], [0.33, 2.42, 48.4], [5.59, 9.19, 48.33], [2.92, 0.08, 48.95], [4.41, 7.14, 47.31], [1.53, 4.47, 47.28], [1.46, 10.32, 47.13], [4.45, 1.32, 47.12], [2.95, 8.69, 45.67], [2.97, 2.93, 45.68], [6.01, 5.8, 45.67], [1.38, 1.37, 44.26], [4.57, 10.26, 44.24], [4.4, 4.45, 44.11], [1.5, 7.18, 44.09], [6.0, 2.91, 42.66], [6.0, 8.72, 42.66], [2.96, 0.01, 42.66], [4.42, 7.18, 41.24], [1.53, 4.45, 41.22], [1.36, 10.26, 41.08], [4.54, 1.37, 41.07], [2.96, 8.72, 39.64], [2.96, 2.92, 39.64], [6.0, 5.82, 39.64], [1.38, 1.37, 38.21], [4.57, 10.26, 38.19], [4.4, 4.45, 38.06], [1.5, 7.18, 38.04], [6.0, 2.87, 36.62], [6.0, 8.74, 36.61], [2.96, 11.62, 36.62], [4.52, 7.09, 35.21], [1.4, 4.49, 35.15], [1.37, 10.28, 35.02], [4.54, 1.34, 34.98], [2.62, 8.23, 33.91], [3.36, 3.4, 33.93], [6.01, 5.86, 33.33], [4.48, 4.33, 31.9], [1.27, 7.5, 31.92]], "largest_force_eV_per_A": 0.022}, "notes_on_the_results": {"warnings": ["ZnAl₂Te₄'s bare levels, and so the dipole, are those of its partly filled plane, and may be far from a real surface's. So may the line-up, where the crystals hardly bond."]}, "run_times": ["structure search with the learned potential PET-MAD and D3 (202 atoms): 459 s on 16 vCPUs (AMD EPYC).", "r²SCAN+rVV10 potentials and edges of a bulk crystal in our DFT code, 2 runs (7 to 10 atoms): 6 to 11 s each on 16 vCPUs (AMD EPYC, Intel Xeon).", "HSE06 band edges of a bulk crystal in our DFT code, 2 runs (7 to 10 atoms): 9 to 10 s each on 16 vCPUs (AMD EPYC).", "r²SCAN+rVV10 relaxation of a slab in our DFT code, 3 runs (42 to 202 atoms): 65 to 788 s each on 16 vCPUs (AMD EPYC).", "r²SCAN+rVV10 single point of a slab in our DFT code, 3 runs (42 to 202 atoms): 33 to 339 s each on 16 vCPUs (AMD EPYC)."]}